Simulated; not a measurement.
{"series": "Adsorption of ammonia and the methylamines on bare α-Al₂O₃(0001)", "what_changes": "the number of methyl groups", "about": "These values are gathered from the members' own records, and the series may have further members that aren't given here. A pair of members is compared in the methods that have both. The methods disagree on it if two put it in opposite orders, each by more than any stated margin, and it's otherwise too close to tell if one is within that margin. Signs are counted likewise. A percentage is null where the mean size is within the margin. Agreement between methods doesn't show that they're right.", "quantities": [{"quantity": "adsorption energy, in eV", "methods_and_checks": ["Plane-wave PAW DFT, with one adsorbate in a periodic slab's cell. A learned potential proposed the poses, r²SCAN+rVV10 relaxed the best, and the other functionals took its lowest structure, which they relaxed again on metals and left as it was elsewhere, so another form may be lower in them. Each value is for the lowest structure found in which the adsorbate stays whole, counted from the clean slab and the free adsorbate, and is negative for binding. A member that reacted in every start, or in effect in its lowest structure, is missing. Reactions weren't searched for and no barrier was calculated, so a member with no remark on a lower product may be only metastable too. Members can also differ in their cell, as each one's coverage shows, and unlike surfaces in their slab's thickness and in how fully they're ended."], "members": [{"member": "NH3", "note": "0.7 per nm²; N bonded to the surface's Al at 1.97 Å", "r²SCAN+rVV10": -1.83, "rev-vdW-DF2": -1.68, "RPBE-D3": -1.58, "HSE06-D3": -1.84, "ωB97M-V": -1.78}, {"member": "MeNH2", "note": "0.7 per nm²; N bonded to the surface's Al at 1.96 Å", "r²SCAN+rVV10": -2.05, "rev-vdW-DF2": -1.89, "RPBE-D3": -1.81, "HSE06-D3": -2.08, "ωB97M-V": -2.02}, {"member": "HNMe2", "note": "0.7 per nm²; N bonded to the surface's Al at 1.96 Å", "r²SCAN+rVV10": -2.2, "rev-vdW-DF2": -2.02, "RPBE-D3": -1.97, "HSE06-D3": -2.25, "ωB97M-V": -2.2}, {"member": "NMe3", "note": "0.7 per nm²; N bonded to the surface's Al at 1.97 Å", "r²SCAN+rVV10": -2.29, "rev-vdW-DF2": -2.1, "RPBE-D3": -2.08, "HSE06-D3": -2.36, "ωB97M-V": -2.34}], "agreement": {"margin": 0.05, "all methods": {"on_each_member's_sign": {"agree": 4, "disagree": 0}, "on_each_pair's_order": {"agree": 6, "disagree": 0}}, "rev-vdW-DF2 against r²SCAN+rVV10": {"on_each_member's_sign": {"agree": 4, "disagree": 0}, "on_each_pair's_order": {"agree": 6, "disagree": 0}, "mean_difference": 0.17, "mean_absolute_difference_as_percent_of_the_mean_size": 8.1, "mean_absolute_difference_in_changes_between_members_as_percent_of_their_mean_size": 9.2}, "RPBE-D3 against r²SCAN+rVV10": {"on_each_member's_sign": {"agree": 4, "disagree": 0}, "on_each_pair's_order": {"agree": 6, "disagree": 0}, "mean_difference": 0.232, "mean_absolute_difference_as_percent_of_the_mean_size": 11.1, "mean_absolute_difference_in_changes_between_members_as_percent_of_their_mean_size": 8.5}, "HSE06-D3 against r²SCAN+rVV10": {"on_each_member's_sign": {"agree": 4, "disagree": 0}, "on_each_pair's_order": {"agree": 6, "disagree": 0}, "mean_difference": -0.04, "mean_absolute_difference_as_percent_of_the_mean_size": 1.9, "mean_absolute_difference_in_changes_between_members_as_percent_of_their_mean_size": 13.1}, "ωB97M-V against r²SCAN+rVV10": {"on_each_member's_sign": {"agree": 4, "disagree": 0}, "on_each_pair's_order": {"agree": 6, "disagree": 0}, "mean_difference": 0.0075, "mean_absolute_difference_as_percent_of_the_mean_size": 1.6, "mean_absolute_difference_in_changes_between_members_as_percent_of_their_mean_size": 21.6}}}]}